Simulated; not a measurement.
{"material": "amorphous Si₅₂Ta₂₇Y₂₁ oxynitride with 30% N", "family": "silicate, aluminate and oxynitride glasses", "design": {"Al": 0, "Mg": 0, "Sr": 0, "La": 0, "Y": 21, "Sc": 0, "Ta": 27, "Ti": 0, "nitrogen": 30}, "nominal_atomic_percent": {"Si": 18.8, "Ta": 9.76, "Y": 7.59, "O": 44.69, "N": 19.15}, "method": "One small cell of this glass, which a learned potential quenched from the melt. r²SCAN in the DFT code relaxed the atoms without spin, in a cell whose volume the potential had set, and HSE06 was run on the result. A gap lies between a cell's highest filled and lowest empty levels at Γ, so tail and defect states count. The formation energy is from the elements' crystals and O₂ and N₂ molecules, with no correction. The quench is many orders of magnitude faster than any real melt's, and the glass has no hydrogen or pores, so a deposited film may be denser or lighter. This composition may crystallise, unmix or lose nitrogen when it is really melted.", "check_against_measurements": "None of these values has been checked against measurements.", "atoms_in_the_cell": {"N": 16, "O": 37, "Si": 16, "Ta": 8, "Y": 6}, "shows_crystalline_order": false, "formation_energy_ev_per_atom": -2.45, "r2scan_gap_ev": 2.399, "hse06_gap_ev": 3.302, "relaxation": {"converged": true, "steps": 9, "energy_change_ev": -0.3, "largest_force_left_ev_per_angstrom": 0.051}, "structure_from_the_learned_potential": {"cubic_cell_side_angstrom": 10.409, "positions_angstrom": {"N": [[0.406, 8.159, 0.351], [0.865, 0.843, 10.064], [7.153, 5.188, 10.212], [8.185, 3.715, 2.02], [6.024, 5.308, 2.845], [1.676, 6.424, 2.299], [1.305, 6.899, 7.468], [3.572, 4.728, 1.414], [9.968, 8.284, 3.03], [4.372, 5.059, 9.34], [6.028, 1.703, 0.774], [1.142, 3.579, 2.284], [2.101, 3.301, 9.612], [3.464, 0.663, 10.132], [4.086, 3.762, 6.596], [1.761, 0.861, 2.08]], "O": [[2.461, 2.202, 5.212], [5.751, 8.435, 4.431], [7.22, 10.225, 5.676], [9.909, 8.384, 6.552], [5.921, 9.707, 10.278], [1.382, 3.928, 6.56], [2.764, 4.689, 4.209], [5.597, 7.348, 1.007], [4.096, 6.452, 6.799], [9.726, 4.101, 10.277], [9.231, 9.842, 8.762], [2.994, 8.139, 0.47], [8.867, 1.46, 0.238], [8.769, 4.717, 7.371], [6.645, 2.623, 3.574], [0.429, 0.547, 5.278], [1.839, 5.825, 10.068], [7.265, 7.282, 6.858], [9.084, 6.228, 1.395], [1.453, 7.503, 4.842], [9.402, 1.26, 2.753], [2.881, 9.481, 6.057], [2.187, 8.94, 2.779], [7.051, 7.751, 9.286], [2.197, 1.425, 7.701], [9.999, 5.837, 5.444], [7.04, 0.056, 3.139], [4.742, 8.831, 7.882], [9.935, 1.834, 7.991], [1.863, 9.084, 8.674], [5.617, 0.992, 8.42], [6.181, 5.083, 7.383], [4.78, 0.529, 4.717], [8.053, 8.606, 1.107], [9.635, 3.07, 5.529], [9.421, 6.687, 8.844], [7.722, 4.772, 4.79]], "Si": [[9.042, 4.561, 5.763], [6.105, 10.015, 4.443], [6.649, 8.365, 0.327], [1.778, 7.075, 0.711], [9.709, 0.911, 9.363], [9.449, 7.812, 1.487], [2.749, 3.818, 5.587], [2.249, 1.668, 9.35], [5.219, 0.781, 10.029], [0.425, 7.107, 6.027], [2.26, 4.801, 2.611], [1.165, 7.745, 3.263], [7.145, 4.15, 3.318], [4.555, 5.026, 7.641], [3.015, 4.559, 10.201], [8.577, 4.793, 0.755]], "Ta": [[0.102, 8.257, 8.535], [0.357, 2.07, 1.586], [7.428, 1.759, 1.976], [5.466, 5.466, 1.005], [0.628, 2.02, 6.397], [2.091, 9.9, 0.717], [7.564, 6.039, 8.377], [3.091, 8.207, 7.34]], "Y": [[9.093, 10.026, 4.244], [4.271, 1.429, 6.74], [5.945, 6.475, 5.233], [0.457, 4.761, 8.579], [2.571, 0.201, 4.135], [6.84, 9.384, 7.748]]}}, "structure_relaxed_by_dft": {"cubic_cell_side_angstrom": 10.409, "positions_angstrom": {"N": [[0.384, 8.158, 0.324], [0.872, 0.87, 10.077], [7.135, 5.189, 10.233], [8.175, 3.686, 2.008], [6.039, 5.282, 2.877], [1.635, 6.446, 2.289], [1.268, 6.882, 7.443], [3.571, 4.762, 1.434], [9.914, 8.29, 3.005], [4.372, 5.102, 9.335], [5.99, 1.703, 0.826], [1.084, 3.627, 2.355], [2.127, 3.315, 9.636], [3.484, 0.668, 10.107], [4.069, 3.806, 6.601], [1.787, 0.917, 2.075]], "O": [[2.469, 2.229, 5.224], [5.771, 8.406, 4.444], [7.253, 10.178, 5.695], [9.864, 8.363, 6.528], [5.941, 9.699, 10.232], [1.371, 3.935, 6.567], [2.753, 4.738, 4.226], [5.591, 7.356, 1.068], [4.125, 6.493, 6.825], [9.732, 4.055, 10.28], [9.257, 9.834, 8.726], [2.965, 8.193, 0.501], [8.817, 1.405, 0.2], [8.779, 4.686, 7.376], [6.663, 2.573, 3.591], [0.499, 0.547, 5.279], [1.851, 5.848, 10.071], [7.248, 7.269, 6.875], [9.114, 6.2, 1.38], [1.377, 7.473, 4.809], [9.439, 1.248, 2.733], [2.807, 9.329, 5.945], [2.115, 8.991, 2.782], [6.989, 7.697, 9.268], [2.232, 1.442, 7.696], [9.963, 5.803, 5.411], [7.045, 0.03, 3.164], [4.717, 8.992, 7.768], [9.974, 1.836, 7.998], [1.861, 9.049, 8.619], [5.647, 1.099, 8.455], [6.195, 5.058, 7.387], [4.803, 0.487, 4.786], [8.039, 8.592, 1.064], [9.642, 3.033, 5.522], [9.415, 6.653, 8.879], [7.708, 4.722, 4.81]], "Si": [[9.034, 4.524, 5.767], [6.134, 9.983, 4.484], [6.63, 8.332, 0.313], [1.773, 7.109, 0.706], [9.713, 0.894, 9.364], [9.426, 7.794, 1.457], [2.732, 3.847, 5.589], [2.271, 1.685, 9.352], [5.237, 0.788, 10.033], [0.37, 7.083, 6.006], [2.249, 4.831, 2.613], [1.115, 7.764, 3.245], [7.157, 4.094, 3.323], [4.573, 5.055, 7.661], [3.04, 4.593, 10.216], [8.587, 4.774, 0.753]], "Ta": [[0.123, 8.213, 8.521], [0.364, 2.137, 1.58], [7.439, 1.715, 1.958], [5.488, 5.471, 1.063], [0.654, 2.03, 6.401], [2.095, 9.97, 0.728], [7.567, 5.994, 8.395], [3.109, 8.215, 7.314]], "Y": [[9.123, 10.05, 4.221], [4.353, 1.531, 6.767], [5.972, 6.459, 5.239], [0.474, 4.763, 8.606], [2.605, 0.236, 4.127], [6.872, 9.351, 7.751]]}}, "run_times": ["a learned potential's quench at 7 K/ps in LAMMPS, 4 melts to a run, 4 runs (398 to 401 atoms): 4,057 to 4,142 s each on 4 vCPUs (AMD EPYC).", "a learned potential's quench of 6 small cells in LAMMPS (83 atoms): 246 s on 4 vCPUs (AMD EPYC).", "r²SCAN relaxation, 6 runs (80 to 83 atoms): 44 to 169 s each on 16 vCPUs (AMD EPYC, Intel Xeon).", "r²SCAN single point, 6 runs (80 to 83 atoms): 6 to 11 s each on 16 vCPUs (AMD EPYC, Intel Xeon).", "HSE06 single point, 6 runs (80 to 83 atoms): 14 to 25 s each on 16 vCPUs (AMD EPYC, Intel Xeon)."]}